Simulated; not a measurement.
{"material": "I4/mmm Y₂BiO₂(103) on P-4m2 InGaP₂(100) [zincblende (110)]", "family": "metals on semiconductors and insulators", "design": {"substrate": "InGaP2", "film": "Y2BiO2", "fit": 1}, "method": "One abrupt interface between two stoichiometric slabs in vacuum, at 0 K, with the film strained to the substrate. Indices are on the axes of each space group's standard setting. Each crystal was relaxed beforehand in r²SCAN+rVV10 in VASP. The learned potential PET-MAD ranked its faces and endings, and with D3 chose the arrangement, and but for magnetic metals and some other magnets set the film's thinning and inner displacements and each slab's far face, which DFT holds as they are. r²SCAN+rVV10 in our DFT code (PAW, 480 eV, dipole correction) relaxed up to 6 Å on each side of the interface, and the same atoms of each slab alone, for up to three pairs of endings. The values are those of the pair with the highest work of separation less the cost of its two cuts, which is the potential's less what the bare slabs gain in DFT. Band edges are those of the unstrained bulk crystals in HSE06, plus any spin–orbit shift from r²SCAN in VASP, lined up by the atoms' potentials in each slab's middle, and followed to the interface along any field there.", "check_against_measurements": {"summary": "The barriers were compared with published measurements on 249 pairs, whatever face was measured and with a pair's two barriers related by its measured gap, and were 0.45 eV off for electrons and 0.53 for holes (root mean square), with the largest misses on wide gaps. Their differences between two substrates under one metal beat predicting none, though for electrons only narrowly without the gaps of over 5 eV, but those between two metals on one substrate didn't: they were 0.44 eV off against 0.38, though 70% of those measured at 0.2 eV or more had the right sign. The works were compared with those of 62 pairs, mostly from liquid drops on ceramics or glass and then raised by 28% (the median by which the solid metals' calculated surface energies exceed their liquids' measured surface tensions), and were 0.76 J/m² too high on average, most of all on nitrides, SiC and diamond, and their differences were worse than predicting none (1.04 against 0.54 J/m²). The dipole is unchecked. Where two metals' barriers were calculated to differ by 0.65 eV or more, the measured difference was typically a third of that, so a ranking of metals is the calculation's, and may not hold in real contacts. The 25 electron barriers that were calculated at 0.6 eV or less, with 1.5 eV or more for holes, were 0.5 eV too low on average. About a fifth of the library was added after this comparison: most of its magnets, ordered alloys and semimetals, every crystal of over 24 atoms, and those with Pr, Nd or a noble gas. Eleven electron barriers with those metals, seven of them Cr's, were then 0.77 eV off, or 0.43 without Cr on BN, which was 2.2 eV too low. Three more were stopped unfinished.", "properties": {"electron barrier": {"bar": "missed, with an error in a change of substrate of 0.63 eV, against a bar of 0.40 and 1.31 for predicting no change", "least_change_taken_as_resolved": "0.65 eV"}, "hole barrier": {"bar": "missed, with an error in a change of substrate of 0.80 eV, against a bar of 0.40 and 1.71 for predicting no change", "least_change_taken_as_resolved": "0.8 eV"}}, "failed": {"a barrier's change between two metals on one substrate": "an error of 0.44 eV, against a bar of 0.40 and 0.38 for predicting no change", "work of separation": "an error in a change of 1.04 J/m², against a bar of 0.45 and 0.54 for predicting no change"}}, "known_limit": "Against measurements of liquid metals on crystals with a gap, this method's works of separation did worse than predicting no change. They are those of ideal, clean faces, and can be many times the measured ones, above all on diamond, SiC and nitrides.", "warnings": ["Under this face, InGaP₂'s ordered cell has planes with unlike shares of In and Ga, where a random alloy's are alike. So its bare levels and the values belong to this ordering and ending, and needn't be the alloy's.", "InGaP₂ is a small ordered cell, which stands for a crystal whose mixed atoms are usually disordered. Its gap and band edges may differ from a random one's by a few tenths of an eV.", "Nothing tests how far the two crystals would react in time, or whether this interface could be grown. Other faces, endings or oxygen contents can give very different values."], "substrate": {"formula": "InGaP2", "space_group": "P-4m2", "lattice_lengths_A": [3.985, 3.985, 5.709], "face": "(100)", "cells_in_the_ending": 1, "outer_planes_before_relaxing": "InP, GaP at 2.0 Å", "on_the_relaxed_bare_face": "each element's outermost atom lies at a depth of 0.0 Å for P, 0.6 Å for In and 2.1 Å for Ga", "hse06_gap_eV": 1.78, "r2scan_rvv10_gap_without_spin_orbit_coupling_eV": 1.39, "spin_orbit_coupling_included": true, "bare_ionisation_energy_eV": 5.42, "bare_electron_affinity_eV": 3.64}, "film": {"formula": "Y2BiO2", "space_group": "I4/mmm", "lattice_lengths_A": [3.855, 3.855, 13.401], "face": "(103)", "cells_in_the_ending": 1, "outer_planes_before_relaxing": "O, Y₂Bi at 0.7 Å, O at 1.5 Å, O at 2.9 Å", "on_the_relaxed_bare_face": "each element's outermost atom lies at a depth of 0.0 Å for O, 0.6 Å for Y and 0.9 Å for Bi", "note": "The lattice lengths are the unstrained crystal's, and the bare levels the strained film's.", "bare_work_function_eV": 3.61}, "fit": "2 cells of Y₂BiO₂(103) on 3 of InGaP₂(100), with [010] along [010], in 68.2 Å² and 112 atoms; the film is strained by +3.4% and −3.2% in the plane and +0.1% along its normal", "values": {"electron_barrier_eV": 1.21, "hole_barrier_eV": 0.57, "work_of_separation_J_per_m2": 0.85, "shortest_distance_across_A": 2.25, "interface_dipole_eV": -1.24}, "standard_errors": {}, "definitions": {"electron_barrier_eV": "The substrate's conduction edge less the Fermi level.", "hole_barrier_eV": "The Fermi level less the substrate's valence edge.", "work_of_separation_J_per_m2": "The energy to part the interface into two relaxed slabs, with the film still strained.", "shortest_distance_across_A": "The shortest distance between an atom of the substrate and one of the film.", "interface_dipole_eV": "How far joining raises the film's levels against the substrate's, from where a common vacuum level puts them."}, "search": ["the learned potential PET-MAD, with D3's dispersion, relaxed 32 placings of 2 pairs of endings, and has a work of separation of 0.94 J/m² for this one", "InGaP₂ ends, before relaxing and in one cell of its face, in InP, GaP at 2.0 Å", "Y₂BiO₂ ends, before relaxing and in one cell of its face, in O, Y₂Bi at 0.7 Å, O at 1.5 Å, O at 2.9 Å", "InGaP₂'s indices are on its ordered cell's axes, and its (100) is the (110) face of its parent zincblende"], "other_endings": ["in the same DFT with InGaP₂ ending in GaP, InP at 2.0 Å, which ranks 0.08 J/m² behind: electron barrier 0.99 eV, hole barrier 0.79 eV, dipole −1.36 eV and work of separation 0.77 J/m², with a bare ionisation energy of 5.76 eV for InGaP₂ and O–Ga nearest across (its joined cell's furthest atom, of Bi, moved 0.77 Å)"], "bonding": "shortest distance across 2.25 Å (O–In, the film's atom first); contacts within 1.17 times their covalent radii and 0.7 Å of both atoms' shortest: O–In 1.5 per nm² at 2.25 Å, Y–P 4.4 per nm² at 2.81–3.13 Å, Bi–In 2.9 per nm² at 3.07–3.12 Å, Y–In 2.9 per nm² at 3.34–3.66 Å", "structure": {"cell_A": [[3.985, 0.0, 0.0], [0.0, 17.128, 0.0], [0.0, 0.0, 48.0]], "symbols": "Ga P In P Ga P In P Ga P In P Ga P In P Ga P In P Ga P In P Ga P In P Ga P In P Ga P In P Ga P In P Ga P In P Ga P In P Ga P In P Ga P In P Ga P In P Ga P In P Ga P In P Ga P In P O Y Bi Y O O Y Bi Y O O Y Bi Y O O Y Bi Y O O Y Bi Y O O Y Bi Y O O Y Bi Y O O Y Bi Y O", "substrate_atoms": 72, "positions_from_the_learned_potential_A": [[1.99, 2.5, 7.52], [3.98, 1.45, 6.82], [0.0, 0.02, 8.96], [1.99, 4.18, 9.13], [1.99, 2.84, 11.11], [0.0, 1.52, 11.04], [0.0, 0.0, 13.07], [1.99, 4.16, 13.07], [1.99, 2.85, 15.06], [0.0, 1.55, 15.06], [0.0, 0.0, 17.05], [1.99, 4.16, 17.05], [1.99, 2.85, 19.04], [0.0, 1.55, 19.04], [0.0, 0.0, 21.04], [1.99, 4.16, 21.04], [1.99, 2.85, 23.03], [0.0, 1.55, 23.03], [3.98, 0.11, 25.15], [2.0, 4.04, 25.09], [1.97, 2.93, 27.27], [3.94, 1.52, 27.35], [3.74, 16.7, 29.09], [1.9, 4.56, 28.98], [1.99, 8.21, 7.52], [3.98, 7.16, 6.82], [0.0, 5.73, 8.96], [1.99, 9.89, 9.13], [1.99, 8.55, 11.11], [0.0, 7.23, 11.04], [0.0, 5.71, 13.07], [1.99, 9.87, 13.07], [1.99, 8.56, 15.06], [0.0, 7.26, 15.06], [0.0, 5.71, 17.05], [1.99, 9.87, 17.05], [1.99, 8.56, 19.04], [0.0, 7.26, 19.04], [0.0, 5.71, 21.04], [1.99, 9.87, 21.04], [1.99, 8.56, 23.03], [0.0, 7.26, 23.03], [0.02, 5.61, 24.99], [1.98, 9.93, 24.9], [2.11, 8.57, 26.78], [0.1, 7.34, 26.81], [3.95, 6.13, 28.96], [2.27, 9.68, 28.81], [1.99, 13.92, 7.52], [3.98, 12.87, 6.82], [0.0, 11.43, 8.96], [1.99, 15.6, 9.13], [1.99, 14.26, 11.11], [0.0, 12.94, 11.04], [0.0, 11.42, 13.07], [1.99, 15.58, 13.07], [1.99, 14.27, 15.06], [0.0, 12.97, 15.06], [0.0, 11.42, 17.05], [1.99, 15.58, 17.05], [1.99, 14.27, 19.04], [0.0, 12.97, 19.04], [0.0, 11.42, 21.04], [1.99, 15.58, 21.04], [1.99, 14.27, 23.03], [0.0, 12.97, 23.03], [3.97, 11.43, 24.97], [1.99, 15.65, 25.01], [1.91, 14.26, 26.91], [3.93, 12.97, 26.94], [0.3, 11.14, 28.58], [1.75, 15.12, 29.09], [0.72, 11.09, 41.18], [2.71, 11.89, 40.54], [0.71, 14.68, 40.29], [0.71, 9.08, 40.29], [2.71, 9.88, 39.72], [0.71, 8.82, 38.16], [2.71, 9.62, 37.47], [0.71, 12.4, 37.42], [2.71, 15.29, 37.44], [0.71, 16.11, 36.79], [2.69, 14.95, 35.26], [0.7, 15.78, 34.62], [0.67, 10.19, 34.63], [2.65, 12.92, 34.41], [0.66, 13.74, 33.77], [2.58, 12.7, 32.18], [0.61, 13.55, 31.58], [0.36, 7.75, 31.63], [2.49, 10.6, 31.46], [0.51, 11.48, 30.79], [2.71, 2.52, 41.18], [0.71, 3.32, 40.54], [2.7, 6.12, 40.29], [2.71, 0.52, 40.29], [0.71, 1.31, 39.72], [2.71, 0.26, 38.16], [0.71, 1.06, 37.47], [2.7, 3.83, 37.42], [0.71, 6.72, 37.44], [2.71, 7.55, 36.79], [0.73, 6.44, 35.26], [2.72, 7.2, 34.57], [2.76, 1.53, 34.67], [0.75, 4.34, 34.58], [2.74, 5.12, 33.92], [0.8, 3.99, 32.41], [2.79, 4.67, 31.71], [2.83, 16.47, 31.98], [0.85, 1.94, 31.72], [2.85, 2.57, 31.17]], "relaxed_positions_A": [[1.99, 2.5, 7.52], [3.98, 1.45, 6.82], [0.0, 0.02, 8.96], [1.99, 4.18, 9.13], [1.99, 2.84, 11.11], [0.0, 1.52, 11.04], [0.0, 0.0, 13.07], [1.99, 4.16, 13.07], [1.99, 2.85, 15.06], [0.0, 1.55, 15.06], [0.0, 0.0, 17.05], [1.99, 4.16, 17.05], [1.99, 2.85, 19.04], [0.0, 1.55, 19.04], [0.0, 0.0, 21.04], [1.99, 4.16, 21.04], [1.99, 2.85, 23.03], [0.0, 1.55, 23.03], [3.97, 0.11, 25.16], [2.0, 4.05, 25.09], [1.96, 2.94, 27.28], [3.92, 1.53, 27.37], [3.7, 16.7, 29.12], [1.89, 4.56, 29.02], [1.99, 8.21, 7.52], [3.98, 7.16, 6.82], [0.0, 5.73, 8.96], [1.99, 9.89, 9.13], [1.99, 8.55, 11.11], [0.0, 7.23, 11.04], [0.0, 5.71, 13.07], [1.99, 9.87, 13.07], [1.99, 8.56, 15.06], [0.0, 7.26, 15.06], [0.0, 5.71, 17.05], [1.99, 9.87, 17.05], [1.99, 8.56, 19.04], [0.0, 7.26, 19.04], [0.0, 5.71, 21.04], [1.99, 9.87, 21.04], [1.99, 8.56, 23.03], [0.0, 7.26, 23.03], [0.02, 5.61, 24.99], [1.97, 9.94, 24.9], [2.11, 8.57, 26.77], [0.1, 7.34, 26.81], [3.92, 6.14, 28.97], [2.28, 9.66, 28.82], [1.99, 13.92, 7.52], [3.98, 12.87, 6.82], [0.0, 11.43, 8.96], [1.99, 15.6, 9.13], [1.99, 14.26, 11.11], [0.0, 12.94, 11.04], [0.0, 11.42, 13.07], [1.99, 15.58, 13.07], [1.99, 14.27, 15.06], [0.0, 12.97, 15.06], [0.0, 11.42, 17.05], [1.99, 15.58, 17.05], [1.99, 14.27, 19.04], [0.0, 12.97, 19.04], [0.0, 11.42, 21.04], [1.99, 15.58, 21.04], [1.99, 14.27, 23.03], [0.0, 12.97, 23.03], [3.95, 11.43, 24.97], [1.98, 15.65, 25.02], [1.87, 14.26, 26.93], [3.9, 12.97, 26.95], [0.31, 11.12, 28.58], [1.72, 15.13, 29.09], [0.74, 11.05, 41.25], [2.73, 11.85, 40.61], [0.73, 14.64, 40.36], [0.74, 9.04, 40.36], [2.73, 9.84, 39.79], [0.74, 8.78, 38.22], [2.73, 9.58, 37.54], [0.74, 12.35, 37.49], [2.73, 15.25, 37.51], [0.74, 16.07, 36.85], [2.71, 14.92, 35.32], [0.73, 15.77, 34.69], [0.69, 10.21, 34.71], [2.67, 12.92, 34.42], [0.68, 13.76, 33.79], [2.59, 12.72, 32.19], [0.63, 13.58, 31.59], [0.32, 7.74, 31.62], [2.5, 10.64, 31.45], [0.51, 11.51, 30.79], [2.73, 2.48, 41.25], [0.74, 3.28, 40.61], [2.72, 6.08, 40.36], [2.73, 0.48, 40.36], [0.74, 1.27, 39.79], [2.73, 0.22, 38.22], [0.74, 1.02, 37.54], [2.73, 3.79, 37.49], [0.74, 6.68, 37.51], [2.73, 7.51, 36.85], [0.75, 6.42, 35.32], [2.75, 7.19, 34.65], [2.76, 1.54, 34.75], [0.78, 4.34, 34.6], [2.77, 5.13, 33.94], [0.84, 3.93, 32.45], [2.82, 4.61, 31.73], [2.92, 16.48, 32.08], [0.9, 1.9, 31.67], [2.9, 2.54, 31.14]], "largest_force_eV_per_A": 0.017}, "run_times": ["structure search with the learned potential PET-MAD and D3 (112 atoms): 161 s on 16 vCPUs (Intel Xeon).", "r²SCAN+rVV10 potentials and edges of a bulk crystal in our DFT code (4 atoms): 5 s on 16 vCPUs (AMD EPYC).", "HSE06 band edges of a bulk crystal in our DFT code (4 atoms): 8 s on 16 vCPUs (AMD EPYC).", "r²SCAN+rVV10 relaxation of a slab in our DFT code, 5 runs (40 to 112 atoms): 68 to 571 s each on 16 vCPUs (Intel Xeon).", "r²SCAN+rVV10 single point of a slab in our DFT code, 5 runs (40 to 112 atoms): 39 to 298 s each on 16 vCPUs (Intel Xeon)."]}